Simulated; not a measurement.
{"property": "how strain changes a point defect's energies", "host": "wurtzite AlN", "formula": "AlN", "defect": "Mg on a site of Al paired with Si on a site of Al", "symbol": "Mg_Al–Si_Al", "method": "Plane-wave PAW DFT, in a supercell of 300 sites with one k-point at Γ, Gaussian smearing of 0.01 eV and no symmetry, at 0 K and without vibrations, dispersion or spin–orbit coupling. Each charge starts from its own lowest site, structure and spin, which a search of many sites, rebonded shapes and random moves had found in r²SCAN and HSE06, without strain and with an older build. HSE06 relaxed the atoms to 0.005 eV/Å without strain, and to 0.01 at each strain of the series. DD-r²SCAN, r²SCAN and HSEsol each moved the atoms again, without strain. Each method has its own lattice and elastic constants, and its cutoff's middle is 510 eV in HSE06, 570 eV in DD-r²SCAN, 570 eV in r²SCAN and 570 eV in HSEsol. DD-r²SCAN is a dielectric-dependent global hybrid on r²SCAN, whose 23.6% of exact exchange is the inverse of r²SCAN's optical permittivity. G₀W₀ gives only the slope of the host's gap, on r²SCAN's orbitals and lattice and among 6×6×2 k-points, and warned that its gap or screening isn't converged. Each relaxed cell was searched for lower electronic states, with an open shell's net spin held. A strained one starts from the unstrained structure and magnetic order, so another form may come lower under strain. Dipoles come from the stress less the perfect supercell's, averaged over the defect's own symmetry. Charged formation energies have Kumagai and Oba's correction, with r²SCAN's static permittivity and its slope in the strain. Their dipoles take the band edge's own slope, in place of the program's estimated offset.", "known_error": "Against measurements, and as a share of their mean size, HSE06 missed the volumes of 12 dopants in Si, Ge, GaAs and diamond by 20% on average, the pressure shifts of 16 levels in Si, Ge, GaAs and InP by 19%, and the traceless dipoles of 6 defects in Si and diamond by 26%, with every clear sign right. Most of those levels' shifts are largely the band's own. No other host was checked, and so no oxide or nitride.", "definitions": "Strain and stress are positive in tension. The conventional cell's a lies along x and its b in the plane of x and y, and tensors are listed as xx, yy, zz, yz, xz and xy. The elastic dipole is minus the formation energy's slope in the strain, with the atoms' chemical potentials fixed. The relaxation volume is that energy's slope in the pressure, where 1 Å³ is 6.24 meV/GPa. It's the crystal's change of volume at a fixed number of sites. An atom's listed neighbours are only its nearest, and may leave out bonds that are over about a tenth longer. A charged defect's values depend on where its electrons go, and have the Fermi level tied to the valence band's top unless they name the conduction band. Where a strain splits either edge, dipoles and slopes take its mean, while the series takes the highest valence state and the lowest conduction one. Under biaxial strain the crystal is a film on the named plane with a free face, and under uniaxial stress a bar along the named direction with free sides, both by linear elasticity. Slopes are for the printed orientation under each equivalent plane or direction. The series takes at each sign the one that lowers the energy most, as if the defect could turn. Each charge is oriented and turned by itself, so the difference of two charges' printed slopes needn't be a level's. The values hold only for the printed form and its copies under the host's symmetry. Any form on an unlike site or along an unlike bond (basal instead of along c, or the reverse) wasn't strained, though it can lie close in energy and have slopes of the other sign.", "notes": ["r²SCAN has no value for the charge +1, since its spin was shared out differently."], "host_crystal": {"space_group": "P6_3mc", "a_b_c_Å": {"HSE06": [3.105, 3.105, 4.968], "DD-r²SCAN": [3.094, 3.094, 4.951], "r²SCAN": [3.107, 3.107, 4.979], "HSEsol": [3.093, 3.093, 4.946]}, "volume_per_atom_Å3": {"HSE06": 10.37, "DD-r²SCAN": 10.26, "r²SCAN": 10.41, "HSEsol": 10.25}, "bulk_modulus_GPa": {"HSE06": 212, "DD-r²SCAN": 220, "r²SCAN": 210, "HSEsol": 217}, "elastic_constants_in_HSE06_GPa": {"C11": 406, "C12": 140, "C13": 110, "C33": 381, "C44": 123, "C66": 133}, "band_gap_eV": {"HSE06": 5.62, "DD-r²SCAN": 6.79, "r²SCAN": 4.91, "HSEsol": 5.69}, "gap_under_pressure_meV_per_GPa": {"HSE06": 43.7, "DD-r²SCAN": 43.8, "r²SCAN": 42.1, "HSEsol": 42.6, "G₀W₀": 47.5}, "dipole_to_add_per_unit_charge_for_the_conduction_band_in_HSE06_eV": [12.2, 12.2, 4.4, 0.0, 0.0, 0.0]}, "states": [{"charge": 1, "net_spin_μB": 1, "structure_in_HSE06": {"point_group_within_0.04_Å": "1", "in_words": "One Mg has 3 N at 1.98 to 2.03 Å and 1 N at 2.23 Å, and lies on a site of Al, which in the perfect crystal has 4 neighbours at a mean 1.89 Å. One Si has 4 N at 1.73 to 1.79 Å, and lies on a site of Al, which in the perfect crystal has 4 neighbours at a mean 1.89 Å. The largest moments, in μB, are 0.57 on N.", "nearest_atoms_Å": ["Si 1.56 -0.01 0.06", "Mg -1.56 0.01 -0.06", "N 0.19 -0.90 -0.51", "N 3.03 -0.83 -0.49", "N 1.54 1.68 -0.49", "N 1.55 0.01 1.85", "N -1.57 1.93 -0.53", "N -3.23 -0.96 -0.53", "N -1.57 0.01 2.16"]}, "Bader_charges_and_volumes_in_HSE06": "Mg +1.68 e and 5.0 Å³; Si +3.14 e and 3.4 Å³; the perfect host's Al +2.48 e and 3.7 Å³; the perfect host's N -2.48 e and 17.0 Å³", "elastic_dipole_eV": {"HSE06": [1.9, 0.5, 4.2, 0.2, -0.3, 0.0], "DD-r²SCAN": [2.1, 0.6, 4.5, 0.2, -0.3, 0.0], "HSEsol": [1.8, 0.3, 4.0, 0.2, -0.3, 0.0]}, "relaxation_volume_Å3": {"HSE06": 1.8, "DD-r²SCAN": 1.8, "HSEsol": 1.6}, "relaxation_volume_with_the_Fermi_level_at_the_conduction_band_Å3": {"HSE06": 8.7, "DD-r²SCAN": 8.9, "HSEsol": 8.4}, "slopes_of_the_formation_energy": {"meV_per_%_of_biaxial_strain": {"(0 0 1)": {"HSE06": 0, "DD-r²SCAN": -1, "HSEsol": 3}}, "meV_per_%_of_strain_under_uniaxial_stress": {"[1 0 0]": {"HSE06": -9, "DD-r²SCAN": -10, "HSEsol": -8}, "[1 1 0], [0 1 0]": {"HSE06": 5, "DD-r²SCAN": 4, "HSEsol": 6}}}}, {"charge": 0, "net_spin_μB": 0, "structure_in_HSE06": {"point_group_within_0.1_Å": "1", "in_words": "One Mg has 4 N at 2.01 to 2.07 Å, and lies on a site of Al, which in the perfect crystal has 4 neighbours at a mean 1.89 Å. One Si has 4 N at 1.73 to 1.79 Å, and lies on a site of Al, which in the perfect crystal has 4 neighbours at a mean 1.89 Å.", "nearest_atoms_Å": ["Si 1.56 -0.01 0.01", "Mg -1.56 0.01 -0.01", "N 0.20 -0.90 -0.59", "N 3.04 -0.83 -0.55", "N 1.56 0.00 1.79", "N 1.55 1.68 -0.55", "N -1.56 1.92 -0.62", "N -3.21 -0.96 -0.62", "N -1.55 0.01 2.03"]}, "Bader_charges_and_volumes_in_HSE06": "Mg +1.69 e and 4.9 Å³; Si +3.13 e and 3.4 Å³", "elastic_dipole_eV": {"HSE06": [2.6, 1.1, 0.5, -0.1, 0.0, 0.0], "DD-r²SCAN": [2.6, 1.1, 0.5, -0.1, 0.0, 0.0], "r²SCAN": [2.6, 1.1, 0.5, -0.1, 0.0, 0.0], "HSEsol": [2.5, 1.1, 0.5, -0.1, 0.0, 0.0]}, "relaxation_volume_Å3": {"HSE06": 1.0, "DD-r²SCAN": 1.0, "r²SCAN": 1.0, "HSEsol": 1.0}, "slopes_of_the_formation_energy": {"meV_per_%_of_biaxial_strain": {"(0 0 1)": {"HSE06": -34, "DD-r²SCAN": -35, "r²SCAN": -35, "HSEsol": -33}}, "meV_per_%_of_strain_under_uniaxial_stress": {"[1 0 0]": {"HSE06": -22, "DD-r²SCAN": -22, "r²SCAN": -22, "HSEsol": -21}, "[1 1 0], [0 1 0]": {"HSE06": -7, "DD-r²SCAN": -7, "r²SCAN": -8, "HSEsol": -7}}}}], "levels": [{"transition": "(+1/0)", "above_the_valence_band_eV": {"HSE06": 0.24, "DD-r²SCAN": 0.71, "HSEsol": 0.2}, "growth_of_its_distance_from_the_valence_band_meV_per_GPa": {"HSE06": -5, "DD-r²SCAN": -5, "HSEsol": -4}, "growth_of_its_distance_from_the_conduction_band_meV_per_GPa": {"HSE06": 48, "DD-r²SCAN": 49, "HSEsol": 47}}], "agreement_of_the_methods": "Each of the defect's volumes and slopes has 3 to 4 methods. Of the 8 that aren't close to zero, they agree on every sign, and their range is a median 7% of the largest size. They agree on the order of the charges' volumes.", "series_in_HSE06": {"hydrostatic_pressure": {"volume_change_%": [-1.5, 0.0, 1.5], "pressure_GPa": [3.27, 0.0, -3.08], "band_gap_eV": [5.761, 5.623, 5.485], "charge_+1": {"change_in_formation_energy_meV": [34, 0, -35], "the_same_at_the_conduction_band_meV": [172, 0, -173], "mean_distance_from_Mg_to_its_3_nearest_N_Å": [1.984, 1.994, 2.005], "mean_distance_from_Si_to_its_4_nearest_N_Å": [1.761, 1.768, 1.775]}, "charge_0": {"change_in_formation_energy_meV": [20, 0, -21], "mean_distance_from_Mg_to_its_4_nearest_N_Å": [2.02, 2.032, 2.045], "mean_distance_from_Si_to_its_4_nearest_N_Å": [1.762, 1.769, 1.777]}, "(+1/0)_above_the_valence_band_eV": [0.224, 0.239, 0.253]}, "biaxial_strain_on_(0 0 1)": {"strain_%": [-2.0, -1.0, 0.0, 1.0, 2.0], "stress_GPa": [-10.51, -5.05, 0.0, 4.65, 8.92], "volume_change_per_unit_strain": 1.42, "band_gap_eV": [6.014, 5.84, 5.623, 5.405, 5.189], "rise_of_the_valence_top_beyond_its_mean_slope_meV": [28, -2, 0, -4, -15], "charge_+1": {"change_in_formation_energy_meV": [19, -4, 0, -6, -22], "the_same_at_the_conduction_band_meV": [411, 213, 0, -223, -455], "mean_distance_from_Mg_to_its_3_nearest_N_Å": [1.968, 1.981, 1.994, 2.009, 2.024], "mean_distance_from_Si_to_its_4_nearest_N_Å": [1.755, 1.761, 1.768, 1.774, 1.781]}, "charge_0": {"change_in_formation_energy_meV": [59, 32, 0, -36, -77], "mean_distance_from_Mg_to_its_4_nearest_N_Å": [2.005, 2.019, 2.032, 2.047, 2.061], "mean_distance_from_Si_to_its_4_nearest_N_Å": [1.756, 1.763, 1.769, 1.776, 1.782]}, "(+1/0)_above_the_valence_band_eV": [0.278, 0.274, 0.239, 0.208, 0.183]}, "uniaxial_stress_along_[1 0 0]_unless_another_is_named": {"strain_%": [-1.0, 0.0, 1.0], "stress_GPa": [-3.53, 0.0, 3.35], "volume_change_per_unit_strain": 0.51, "band_gap_eV": [5.698, 5.623, 5.544], "charge_+1": {"direction": ["[0 1 0]", null, "[1 0 0]"], "change_in_formation_energy_meV": [-6, 0, -11], "the_same_at_the_conduction_band_meV": [69, 0, -89], "mean_distance_from_Mg_to_its_3_nearest_N_Å": [1.99, 1.994, 2.0], "mean_distance_from_Si_to_its_4_nearest_N_Å": [1.765, 1.768, 1.77]}, "charge_0": {"direction": ["[1 1 0]", null, "[1 0 0]"], "change_in_formation_energy_meV": [6, 0, -23], "mean_distance_from_Mg_to_its_4_nearest_N_Å": [2.028, 2.032, 2.038], "mean_distance_from_Si_to_its_4_nearest_N_Å": [1.767, 1.769, 1.771]}, "(+1/0)_above_the_valence_band_eV": [0.251, 0.239, 0.226]}}, "run_times": ["HSE06 relaxation and search for lower states of the perfect supercell, in the DFT code (300 atoms): 30 s on one H100.", "HSE06 relaxation and search for lower states, in the DFT code, 2 runs (300 atoms): 36 to 54 s each on one H100.", "HSE06 relaxations and searches for lower states under strain of the perfect supercell, in the DFT code, 5 runs (300 atoms): 50 to 97 s each on one H200.", "HSE06 relaxations and searches for lower states under strain, in the DFT code, 2 runs (300 atoms): 212 to 242 s each on one H100.", "DD-r²SCAN relaxation and search for lower states of the perfect supercell, in the DFT code (300 atoms): 43 s on one H200.", "DD-r²SCAN relaxation and search for lower states, in the DFT code, 2 runs (300 atoms): 44 to 68 s each on one H100.", "r²SCAN relaxation and search for lower states of the perfect supercell, in the DFT code (300 atoms): 66 s on 16 vCPUs (AMD EPYC).", "r²SCAN relaxation and search for lower states, in the DFT code, 2 runs (300 atoms): 125 to 294 s each on 16 vCPUs (AMD EPYC, AMD EPYC 9755).", "HSEsol relaxation and search for lower states of the perfect supercell, in the DFT code (300 atoms): 36 s on one H200.", "HSEsol relaxation and search for lower states, in the DFT code, 2 runs (300 atoms): 43 to 56 s each on one H100."]}